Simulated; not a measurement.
{"film": "amorphous In–Ga–Zn oxide (In:Ga:Zn = 3:1:1)", "defect": "two H in an oxygen vacancy", "series": "Pairs of H in oxygen vacancies in amorphous In–Ga–Zn oxide (In:Ga:Zn = 3:1:1), from site to site", "method": "Plane-wave PAW DFT in our DFT code, at the one k-point (¼, ¼, ¼) and at the film's own fixed lattice. r²SCAN found the structures, with the middle of a smooth cutoff at 330 eV in the searches and then at 540 eV. HSE06, DD-PBE0 and HISS are single points at those structures, at 510 eV. DD-PBE0 has 1/ε∞ = 0.26 of exact exchange, by the film's calculated ε∞, and HISS is a double range-separated hybrid. An even number of electrons was relaxed without spin, and then tested for a lower magnetic state in r²SCAN, but in the hybrids only at saddles with a narrow gap. \"HSE06, relaxed\" is no single point, but has each structure converged again in HSE06. At each charge DFT relaxed starting structures about the site, and for a full shell that stayed there a learned potential proposed more. The lowest form at the site was taken, which needn't be the lowest in the cell. Where hops were searched, it then settled, step by step, into any lower minimum that it reaches with its electrons kept, either over less than 0.2 eV or, if that minimum is no hop away, by a way no higher than its lowest hop. Values are for the settled form unless they say otherwise. At charge 0 only forms with both H on metals were searched, and others may lie lower. At +2, which was searched less widely, the pair is H₂, or one H on metal with a hydroxyl near it. A hop moves an O or H by over 1.5 Å to another site, or changes what an H is bonded to. It keeps any trapped electrons at every minimum and saddle on its way, and in r²SCAN has a barrier back of at least 0.15 eV. Its barrier is r²SCAN's highest saddle over the start, with no zero-point energy or correction for images. Where it has several, those within 0.1 eV of that one were tested too, and some lower ones, as where its prefactor is large. Its rate adds the waiting time over any of them that lengthens the wait by a quarter or more in some method. An untested one may still be the slowest. A rate is along that one way, and counts no time in any minimum but the start. A hop's end may fall further. A single hop may be undone, so these aren't the activation energies of diffusion. Climbing-image nudged elastic bands (NEBs) ran towards the likeliest neighbouring minima. A saddle was sought at each hump, and any that converged was relaxed down both sides, until saddles, or NEBs with no hump, joined the two ends, or a few rounds had run. The lowest hops found are given, with each sort of end in turn. Rates are from harmonic transition-state theory with quantum modes and no thermal expansion, times Skodje and Truhlar's tunnelling factor for a parabolic barrier. A prefactor is one saddle's rate divided by exp(−barrier/kT), so it includes the zero-point energy, which the barrier leaves out. Every method's rate has r²SCAN's prefactor, in which any other mode within 15 cm⁻¹ of zero counts as 15. The modes are the whole cell's, at the lower cutoff. Structures and charges are r²SCAN's. In, Ga and Zn count as bonded to O within 2.65, 2.35 and 2.5 Å, and to H within 2.45, 2.2 and 2.25. A bond to O is broken or made if it passes that by 0.15 Å on both sides. Coordinates are in Å from the O, the vacant site, the H or the middle of two H.", "film's_making": "The film is modelled by 8 cubic, periodic and stoichiometric cells of 168 atoms, with no surface and no hydrogen of their own. A learned potential cooled each from a melt, at 10 K/ps from 1,900 to 700 K, at no pressure. r²SCAN relaxed the cells to zero pressure, though a cube keeps a shear stress of about 1 GPa, and aged them: it put a vacancy (neutral, and +2) or a proton at each O, or a hydride beside each metal atom, relaxed, undid that and relaxed again, and kept any form that was over 0.04 eV lower with no O–O or metal–metal bond. A wider search can still find lower ones. A sputtered or ALD film isn't made so, and its structure may differ.", "known_errors": "At 34 sites r²SCAN's search was repeated with twice the effort and another seed. Of their 50 lowest barriers, 37 stayed within 0.05 eV. The rest moved by a median of 24%, and three several-fold, mostly as the defect began in another form. At the full cutoff and with opposite finite differences, 12 hops' r²SCAN prefactors moved by 0.08 of a decade (root mean square; 20%), but the harmonic approximation itself wasn't tested. Converged again in cells eight times as large, in r²SCAN at the lower cutoff, 61 barriers moved by 0.10 eV (root mean square; 12% of their mean), and most where the defect rearranges the film widely. Nine more had saddles whose filled level lay over r²SCAN's conduction edge or within 0.3 eV of it, and at least four of those ionised. Even with their electrons kept at the defect, the nine fell by 25% on average (17% in HSE06 at those structures), and two by over 75%. At the same structures, 31 r²SCAN barriers differed in VASP by 0.05 eV (root mean square; 6%). Against the RPA at the same structures, 36 barriers of defects with H were on average 12% lower in r²SCAN, and 7 to 8% in HSE06 and DD-PBE0, while HISS's scattered by 12%. For 24 of bare vacancies, the root mean square difference was 5% in HSE06 and DD-PBE0, 10% in r²SCAN and 14% in HISS.", "lab_check": "We found no measured barrier or rate that is known to be this defect's, so these values are unchecked. Models of films' anneals and transistors' drift that were built on like calculations have missed their tests against measurements.", "cell": {"atoms": "In42 Ga14 Zn14 O98", "side_Å": 13.01, "film's_density_g/cm³": 6.27}, "site": "cell 1, site 124 (In3), an O that was chosen at random, apart from its cell's others", "charges": [{"charge": "0", "start": {"vacant_O_site_in_the_perfect_film": {"its_metals_(and_how_many_O_each_has)": "In at 2.06 Å (5 O), In at 2.06 Å (5 O), In at 2.17 Å (6 O)", "Bader_charge_e": -1.26, "electron's_potential_energy_over_the_mean_at_O_eV": 0.01}, "hydrogen_is": "two H on metals", "hydrogen": [{"nearest_O_Å": 2.73, "its_metals": "Zn at 1.68 Å (3 O), In at 1.84 Å (5 O)", "other_H_Å": 2.307, "Bader_charge_e": -0.46}, {"nearest_O_Å": 2.938, "its_metals": "In at 1.85 Å (4 O), In at 1.87 Å (4 O)", "other_H_Å": 2.307, "Bader_charge_e": -0.41}]}, "search": "31 relaxations at neighbouring places, 17 NEBs and 24 saddles", "ionising": "It can give electrons to the conduction band, as it becomes one H on metal and a hydroxyl. In r²SCAN the lowest such way found has its top 1.12 eV over the start. That is only an upper bound, and has no rate, since the band lies well over its true edge at this k-point.", "hops": [{"hop": "H moves among the metals", "saddles_on_the_way": 1, "H_moves_Å": [1.68, 0.17], "film's_change": {"furthest_move": "Zn by 0.80 Å", "move_over_0.5_Å": "1 Zn", "bonds_broken": "1 In–O and 1 Zn–O", "bonds_made": "1 Zn–O"}, "saddle": {"its_unstable_mode_moves_most": "H", "hydrogen": [{"nearest_O_Å": 2.663, "its_metals": "In at 1.91 Å (4 O)", "other_H_Å": 2.346, "Bader_charge_e": -0.46}, {"nearest_O_Å": 2.643, "its_metals": "In at 1.76 Å (4 O), In at 1.98 Å (4 O)", "other_H_Å": 2.346, "Bader_charge_e": -0.41}], "atoms_within_3.5_Å_of_the_moving_H_xyz": "H 0.00 0.00 0.00; In -0.73 0.48 -1.70; H 1.11 1.18 -1.69; In 2.27 -0.30 1.12; Zn -0.69 -2.47 -0.48; O -2.02 -1.26 -1.19; In -2.18 1.25 1.17; O -0.60 2.53 1.21; O -2.04 -0.75 1.89; O 2.19 1.71 0.93; O 0.84 -2.45 -1.60; O 1.07 -0.39 2.92; O -2.50 1.71 -1.15; In 2.44 0.19 -2.28; O -0.21 -3.07 1.35", "imaginary_wavenumber_cm⁻¹": 137}, "end": {"hydrogen_is": "two H on metals", "hydrogen": [{"nearest_O_Å": 2.539, "its_metals": "In at 1.85 Å (4 O), In at 1.99 Å (5 O)", "other_H_Å": 2.194, "Bader_charge_e": -0.43}, {"nearest_O_Å": 2.696, "its_metals": "In at 1.74 Å (4 O), In at 1.98 Å (4 O)", "other_H_Å": 2.194, "Bader_charge_e": -0.4}]}, "end_over_the_start_eV": {"r²SCAN": 0.54, "HSE06": 0.43, "DD-PBE0": 0.43, "HISS": 0.37, "HSE06, relaxed": 0.43}, "barrier_eV": {"r²SCAN": 0.71, "HSE06": 0.67, "DD-PBE0": 0.68, "HISS": 0.71, "HSE06, relaxed": 0.68}, "barrier's_range_across_methods": {"eV": 0.03, "percent_of_their_mean": 5}, "zero-point_change_eV": -0.04, "rates": {"100 °C": {"prefactor_THz": 14.0, "log10_of_the_rate_per_second": {"r²SCAN": 3.6, "HSE06": 4.1, "DD-PBE0": 4.0, "HISS": 3.6, "HSE06, relaxed": 4.0}, "range_in_decades": 0.5, "H's_rate_over_D's": 1.5}, "250 °C": {"prefactor_THz": 11.0, "log10_of_the_rate_per_second": {"r²SCAN": 6.2, "HSE06": 6.5, "DD-PBE0": 6.5, "HISS": 6.2, "HSE06, relaxed": 6.5}, "range_in_decades": 0.3, "H's_rate_over_D's": 1.3}, "400 °C": {"prefactor_THz": 9.3, "log10_of_the_rate_per_second": {"r²SCAN": 7.7, "HSE06": 7.9, "DD-PBE0": 7.9, "HISS": 7.7, "HSE06, relaxed": 7.9}, "range_in_decades": 0.3, "H's_rate_over_D's": 1.2}}}, {"hop": "from two H on metals to H₂", "saddles_on_the_way": 1, "H_moves_Å": [0.7, 2.28], "film's_change": {"furthest_move": "Zn by 0.90 Å", "move_over_0.5_Å": "1 Zn", "bonds_broken": "1 Zn–O", "bonds_made": "1 Zn–O"}, "saddle": {"its_unstable_mode_moves_most": "H", "hydrogen": [{"nearest_O_Å": 2.737, "its_metals": "Zn at 1.92 Å (3 O), In at 1.95 Å (5 O)", "other_H_Å": 1.122, "Bader_charge_e": -0.36}, {"nearest_O_Å": 2.754, "its_metals": "In at 2.07 Å (4 O), In at 2.08 Å (4 O)", "other_H_Å": 1.122, "Bader_charge_e": -0.15}], "atoms_within_3.5_Å_of_the_moving_H_xyz": "H 0.00 0.00 0.00; H -0.02 -0.64 0.92; In 1.44 0.13 -1.48; In -1.51 0.60 -1.29; Zn -1.13 -2.12 0.42; In 1.65 -0.42 1.90; O 1.51 1.60 1.65; O 0.00 -2.59 -0.99; O -2.57 -1.14 -0.42; O 2.84 -0.70 0.05; O -1.25 -0.89 -2.81; O -1.28 2.39 1.80", "imaginary_wavenumber_cm⁻¹": 904}, "end": {"hydrogen_is": "H₂", "hydrogen": [{"nearest_O_Å": 2.339, "its_metals": "In at 2.38 Å (5 O)", "other_H_Å": 0.751, "Bader_charge_e": 0.02}, {"nearest_O_Å": 2.548, "its_metals": "In at 2.37 Å (5 O)", "other_H_Å": 0.751, "Bader_charge_e": -0.05}], "trapped_electrons": {"of_the_highest_filled_level": "In with 4 O has 19% (and gains 0.57 e), In with 4 O has 17% (and gains 0.53 e)", "closest_of_those_metals": "In–In at 2.79 Å, against 3.27 in the perfect film"}}, "end_over_the_start_eV": {"r²SCAN": -0.09, "HSE06": -0.11, "DD-PBE0": -0.1, "HISS": -0.01, "HSE06, relaxed": -0.11}, "barrier_eV": {"r²SCAN": 0.79, "HSE06": 0.83, "DD-PBE0": 0.85, "HISS": 0.99, "HSE06, relaxed": 0.84}, "barrier's_range_across_methods": {"eV": 0.21, "percent_of_their_mean": 24}, "zero-point_change_eV": -0.09, "rates": {"100 °C": {"prefactor_THz": 180.0, "log10_of_the_rate_per_second": {"r²SCAN": 3.6, "HSE06": 3.0, "DD-PBE0": 2.7, "HISS": 0.9, "HSE06, relaxed": 2.9}, "range_in_decades": 2.8, "H's_rate_over_D's": 3.1}, "250 °C": {"prefactor_THz": 74.0, "log10_of_the_rate_per_second": {"r²SCAN": 6.3, "HSE06": 5.9, "DD-PBE0": 5.6, "HISS": 4.3, "HSE06, relaxed": 5.8}, "range_in_decades": 2.0, "H's_rate_over_D's": 2.2}, "400 °C": {"prefactor_THz": 51.0, "log10_of_the_rate_per_second": {"r²SCAN": 7.8, "HSE06": 7.5, "DD-PBE0": 7.3, "HISS": 6.3, "HSE06, relaxed": 7.4}, "range_in_decades": 1.5, "H's_rate_over_D's": 1.8}}}, {"hop": "from two H on metals to one H on metal and a hydroxyl", "saddles_on_the_way": 1, "H_moves_Å": [0.06, 3.35], "film's_change": {"furthest_move": "In by 0.34 Å", "bonds_broken": "1 In–O"}, "saddle": {"its_unstable_mode_moves_most": "H", "hydrogen": [{"nearest_O_Å": 2.613, "its_metals": "Zn at 1.71 Å (3 O), In at 1.84 Å (5 O)", "other_H_Å": 2.11, "Bader_charge_e": -0.47}, {"nearest_O_Å": 1.538, "its_metals": "In at 1.88 Å (4 O), In at 2.14 Å (4 O), Zn at 2.21 Å (3 O)", "other_H_Å": 2.11, "Bader_charge_e": -0.08}], "atoms_within_3.5_Å_of_the_moving_H_xyz": "H 0.00 0.00 0.00; O -0.11 -1.53 -0.06; In 1.46 1.03 -0.59; H -0.21 0.17 2.09; In -1.59 1.38 -0.38; Zn -1.20 -1.10 1.50; O -1.41 -0.05 -1.96; Ga -0.07 -1.44 -2.01; O 1.66 -0.62 -1.93; O -2.67 -0.29 0.50; O 2.81 0.20 0.98; In 1.48 0.47 2.77", "imaginary_wavenumber_cm⁻¹": 1142}, "end": {"hydrogen_is": "one H on metal and a hydroxyl", "hydrogen": [{"nearest_O_Å": 2.678, "its_metals": "Zn at 1.65 Å (3 O), In at 1.84 Å (5 O)", "other_H_Å": 2.74, "Bader_charge_e": -0.47}, {"nearest_O_Å": 0.973, "next_O_Å": 2.12, "between_those_O_Å": 2.73, "nearest_O's_metals": "Zn at 2.01 Å (3 O), Ga at 2.09 Å (5 O), In at 2.14 Å (6 O)", "other_H_Å": 2.74, "Bader_charge_e": 0.59}], "trapped_electrons": {"of_the_highest_filled_level": "In with 4 O has 20% (and gains 0.59 e), In with 4 O has 17% (and gains 0.55 e)", "closest_of_those_metals": "In–In at 2.77 Å, against 3.27 in the perfect film"}}, "end_over_the_start_eV": {"r²SCAN": -0.79, "HSE06": -0.9, "DD-PBE0": -0.9, "HISS": -0.83, "HSE06, relaxed": -0.89}, "barrier_eV": {"r²SCAN": 1.3, "HSE06": 1.33, "DD-PBE0": 1.35, "HISS": 1.52, "HSE06, relaxed": 1.34}, "barrier's_range_across_methods": {"eV": 0.22, "percent_of_their_mean": 16}, "zero-point_change_eV": -0.06, "rates": {"100 °C": {"prefactor_THz": 67.0, "log10_of_the_rate_per_second": {"r²SCAN": -3.7, "HSE06": -4.1, "DD-PBE0": -4.4, "HISS": -6.7, "HSE06, relaxed": -4.3}, "range_in_decades": 2.9, "H's_rate_over_D's": 3.0}, "250 °C": {"prefactor_THz": 29.0, "log10_of_the_rate_per_second": {"r²SCAN": 0.9, "HSE06": 0.7, "DD-PBE0": 0.5, "HISS": -1.2, "HSE06, relaxed": 0.5}, "range_in_decades": 2.1, "H's_rate_over_D's": 2.0}, "400 °C": {"prefactor_THz": 21.0, "log10_of_the_rate_per_second": {"r²SCAN": 3.6, "HSE06": 3.4, "DD-PBE0": 3.2, "HISS": 2.0, "HSE06, relaxed": 3.3}, "range_in_decades": 1.6, "H's_rate_over_D's": 1.7}}}]}], "note_on_the_runs": "A run of rough relaxations has up to four, with the time of all and the steps of the longest.", "run_times": ["rough r²SCAN relaxations of a search, in our DFT code, 8 runs (169 atoms): 266 to 661 s each on 8 vCPUs (AMD EPYC).", "rough r²SCAN bands, with their saddles and descents, in our DFT code, 17 runs (169 atoms): 488 to 2,282 s each on 8 vCPUs (AMD EPYC).", "r²SCAN saddle search and single point, in our DFT code, 4 runs (169 atoms): 326 to 427 s each on 8 vCPUs (AMD EPYC).", "single points in HSE06, DD-PBE0, HISS, with the search for lower states, in our DFT code, 6 runs (169 atoms): 39 to 61 s each on one H200.", "HSE06 saddle search and single point, in our DFT code, 3 runs (169 atoms): 29 to 36 s each on one H200.", "r²SCAN relaxation and single point, in our DFT code, 3 runs (169 atoms): 273 to 296 s each on 8 vCPUs (AMD EPYC).", "HSE06 relaxation and single point, in our DFT code, 3 runs (169 atoms): 25 to 37 s each on one H200.", "the whole cell's rough r²SCAN force constants, by finite differences, in our DFT code, 4 runs (169 atoms): 177 to 210 s each on one H200."]}